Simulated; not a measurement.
{"formula": "MgMn6Si6", "space_group": "P6/mmm", "property": "magnetic ground state among collinear orders", "method": {"name": "r²SCAN", "program": "dft", "known_error": "On metals of V to Ni other than oxides and halides in our tests, it told rightly whether a magnet has a net moment or is an antiferromagnet in 82 of 96, made strong magnets' net moments 14% too large on average, and gave moments to 13 of 22 that have no magnetic order. Its competing phases and elements may have used any of our builds. Put on one zero, their energies agreed within 0.13 meV per atom in nine of ten, but about one magnetic run in fifty ended in another state."}, "notes": ["The moments are spins alone, and a site's is that within a sphere whose radius is about 0.4 of its atom's shortest bond.", "A label such as Si2 counts that element's sites, in the structure's order.", "Plain r²SCAN's moments in the antiferromagnetic metals that we tested were about right where the measured ones are large, but 1 to 2 μB too high where those are about 2 μB or less. Plain r²SCAN also gives moments, small or large, to many metals that have no magnetic order."], "caution": "Some of these results are doubtful; see the notes after them.", "structure": {"cell": {"a": 5.014, "c": 7.799}, "sites": [["Mg", "1a", 0, 0, 0], ["Mn", "6i", 0.5, 0, 0.2515], ["Si", "2c", "1/3", "2/3", 0], ["Si", "2d", "1/3", "2/3", 0.5], ["Si", "2e", 0, 0, 0.3427]], "relaxed_in": "r²SCAN", "starting_structure": "a guess, made by putting other elements into another crystal's structure, and relaxing or resizing it with learned potentials"}, "values": {"magnetic_order": "antiferromagnetic", "kind_of_order_is_decided_in_this_method": true, "net_moment_μB_per_formula_unit": 0.0, "site_moments_μB": {"Mn": [2.26, -2.26], "Si2": [0.12, -0.12], "Si3": [0.12, -0.12]}, "list_of_orders": [{"order": "the ground state's order (spins opposed in none of the Mn–Mn pairs at 2.51 Å and half at 3.90 Å)", "energy_meV_per_magnetic_atom": -7.7}, {"order": "parallel spins", "energy_meV_per_magnetic_atom": 0}, {"order": "spins opposed in none of the Mn–Mn pairs at 2.51 Å and all at 3.90 Å", "energy_meV_per_magnetic_atom": 27}, {"order": "spins opposed in 1/3 of the Mn–Mn pairs at 2.51 Å and none at 3.90 Å", "energy_meV_per_magnetic_atom": 48}]}, "ground_state": {"method": "r²SCAN", "program": "dft", "energy_above_hull_meV_per_atom": 75}, "notes_on_the_results": {"notes": ["By their coarse meshes of k-points, the list's energies can be several meV off.", "Spins are parallel out to 3.88 Å, and opposed in all of the Mn–Mn pairs at 3.92 Å and in none at 4.34 Å. The spins form (001) layers 3.9 Å apart, two up and two down.", "This is the lowest state found from 20 collinear starts. The list's distances and energies, per Mn, are from rougher runs with fewer k-points, on the structure relaxed from parallel spins. With the two compared states relaxed and with the full k-points, this state lies 8.9 meV per Mn below parallel spins. The list leaves out further states, from +15.3 up."]}}